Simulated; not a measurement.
{"formula": "YTaO2(TeO3)2", "space_group": "Cmce", "property": "effective masses", "method": {"name": "r²SCAN without spin–orbit coupling or phonons, as the bare bands' conductivity masses, averaged over each edge's carriers at 300 K", "program": "The DFT code and BoltzTraP2 26.3.1", "known_error": "In our tests against HSE06 with spin–orbit coupling, r²SCAN's mean masses were 8% off for the electrons of 12 semiconductors and 13% off for the holes of nine, which were mostly too light."}, "notes": ["A carrier's mass is the harmonic mean over directions.", "The distance to the next band is the least at one k-point, among the states within 0.1 eV of the edge.", "Spin–orbit coupling on its heavy atoms can change the masses markedly.", "Values are capped at 50 mₑ. A heavier mass is only rough, and the interpolation's noise can make it far too light.", "Coordinates of k are in the reciprocal axes of the conventional cell.", "The remaining notes are on the crystal's structure and ground state.", "In a wide-gap oxide of Ti, V, Nb, Ta, Mo or W, the gap in r²SCAN is typically 0 to 15% below the measured edge of absorption, by our tests."], "structure": {"cell": {"a": 7.633, "b": 7.928, "c": 21.982}, "sites": [["Y", "8d", 0.2474, 0, 0], ["Ta", "8e", 0.25, 0.0085, 0.25], ["Te", "8f", 0, 0.1781, 0.131], ["Te", "8f", 0, 0.1912, 0.3935], ["O", "8e", 0.25, 0.275, 0.25], ["O", "8f", 0, 0.0185, 0.5645], ["O", "8f", 0, 0.0245, 0.2708], ["O", "8f", 0, 0.0706, 0.0558], ["O", "16g", 0.1852, 0.0375, 0.1607], ["O", "16g", 0.1898, 0.2433, 0.9431]], "relaxed_in": "r²SCAN", "starting_structure": "a guess, made by putting other elements into another crystal's structure, and relaxing or resizing it with learned potentials"}, "values": {"electron_mass_mₑ": 1.5, "electron_masses_by_direction_mₑ": {"along a": 1.0, "along b": 1.7, "along c": 2.2}, "electron_density_of_states_mass_mₑ": 2.3, "effective_density_of_conduction_states_at_300_K_per_cm3": 8.6e+19, "conduction_bottom_at": "near k = (0.73, 0, 0)", "distance_to_the_next_conduction_band_eV": 0.0, "hole_mass_mₑ": 2.0, "hole_masses_by_direction_mₑ": {"along b": 1.2, "along a": 1.6, "along c": "over 50"}, "hole_density_of_states_mass_mₑ": 2.8, "effective_density_of_valence_states_at_300_K_per_cm3": 1.2e+20, "valence_top_at": "Γ", "distance_to_the_next_valence_band_eV": 0.0}, "ground_state": {"method": "r²SCAN", "program": "dft", "energy_above_hull_meV_per_atom": 0, "magnetic_order": "none"}, "notes_on_the_results": {"notes": ["Holes, whose edge lies at Γ: 1.19 mₑ along b, 1.59 along a and 210 along c, with a harmonic mean of 2.04. Their density-of-states mass, with all bands and valleys, is 2.80 mₑ. At the edge's own wavevector, the next band lies 0.01 eV lower. Among the states within 0.1 eV of the edge, that vertical distance falls to zero."]}, "run_times": {"this_property": ["r²SCAN single point with band energies, 6 runs (48 atoms, 16 k-points): from 15 s (bands at 7 k-points) to 2.6 min (bands at 320 k-points) on 16 vCPUs (AMD EPYC), summing to 8.2 min.", "r²SCAN single point with band energies (48 atoms, 16 k-points, bands at 1 k-point): 20 s on 4 vCPUs (AMD EPYC).", "BoltzTraP2, band interpolation and Boltzmann transport (48 atoms, 8 bands, 408 irreducible k-points): 15 s on 4 vCPUs (AMD EPYC).", "Together these used 2.2 vCPU-hours."]}}